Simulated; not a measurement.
{"material": "amorphous Si₅₁Al₃₀La₁₉ oxynitride with 39% N", "family": "silicate, aluminate and oxynitride glasses", "design": {"Al": 30, "Mg": 0, "Sr": 0, "La": 19, "Y": 0, "Sc": 0, "Ta": 0, "Ti": 0, "nitrogen": 39}, "nominal_atomic_percent": {"Si": 20.66, "Al": 12.15, "La": 7.7, "O": 36.29, "N": 23.2}, "method": "One small cell of this glass, which a learned potential quenched from the melt. r²SCAN in the DFT code relaxed the atoms without spin, in a cell whose volume the potential had set, and HSE06 was run on the result. A gap lies between a cell's highest filled and lowest empty levels at Γ, so tail and defect states count. The formation energy is from the elements' crystals and O₂ and N₂ molecules, with no correction. The quench is many orders of magnitude faster than any real melt's, and the glass has no hydrogen or pores, so a deposited film may be denser or lighter. This composition may crystallise, unmix or lose nitrogen when it is really melted.", "check_against_measurements": "None of these values has been checked against measurements.", "atoms_in_the_cell": {"Al": 9, "La": 6, "N": 19, "O": 28, "Si": 17}, "shows_crystalline_order": false, "formation_energy_ev_per_atom": -2.339, "r2scan_gap_ev": 2.763, "hse06_gap_ev": 4.087, "relaxation": {"converged": true, "steps": 7, "energy_change_ev": -0.172, "largest_force_left_ev_per_angstrom": 0.046}, "structure_from_the_learned_potential": {"cubic_cell_side_angstrom": 10.08, "positions_angstrom": {"Al": [[9.53, 1.443, 8.61], [5.725, 8.476, 0.559], [2.752, 7.679, 0.943], [6.485, 1.327, 10.069], [3.93, 3.445, 0.297], [0.942, 1.386, 5.844], [6.864, 4.343, 9.135], [1.797, 6.734, 7.962], [9.075, 0.19, 3.97]], "La": [[3.87, 7.771, 4.402], [0.615, 4.597, 0.258], [2.075, 0.535, 2.577], [6.632, 9.354, 7.377], [9.957, 6.512, 4.22], [5.676, 1.938, 3.987]], "N": [[4.526, 7.171, 1.132], [1.607, 2.948, 6.654], [0.96, 4.177, 2.996], [8.149, 0.729, 9.665], [7.278, 0.171, 4.253], [0.333, 5.599, 7.463], [1.601, 8.411, 7.156], [6.255, 5.052, 2.433], [3.463, 4.562, 1.742], [5.349, 9.92, 9.47], [6.185, 2.668, 8.705], [3.093, 0.892, 8.077], [9.869, 0.543, 7.046], [7.469, 5.404, 7.671], [7.801, 5.82, 4.764], [6.053, 7.621, 3.686], [8.806, 7.928, 7.272], [8.527, 6.768, 2.276], [0.164, 1.638, 4.221]], "O": [[1.934, 6.639, 9.77], [2.366, 0.329, 5.528], [9.918, 8.92, 4.955], [3.022, 5.81, 7.088], [4.178, 3.354, 6.856], [6.606, 3.513, 5.966], [8.032, 4.148, 0.432], [3.803, 1.71, 0.586], [9.577, 8.582, 0.409], [8.401, 3.395, 3.042], [2.17, 8.019, 2.65], [9.676, 3.993, 5.396], [2.695, 3.502, 9.096], [0.506, 1.11, 0.035], [7.096, 7.607, 9.986], [9.605, 3.202, 8.241], [4.693, 9.877, 3.601], [3.206, 2.47, 3.438], [4.255, 8.809, 6.594], [6.513, 9.513, 1.741], [2.844, 9.401, 0.408], [5.261, 4.711, 10.039], [5.694, 1.199, 6.373], [9.171, 6.289, 9.617], [6.418, 2.415, 1.536], [9.553, 0.175, 2.246], [3.216, 4.863, 4.59], [5.295, 5.634, 5.901]], "Si": [[4.886, 5.55, 1.407], [9.362, 0.117, 0.625], [7.321, 3.776, 1.849], [3.752, 0.4, 9.641], [8.893, 6.375, 7.932], [0.255, 3.96, 6.938], [6.275, 9.251, 3.327], [2.79, 2.57, 7.753], [2.853, 9.611, 6.894], [6.92, 5.184, 6.045], [5.807, 2.608, 7.108], [3.862, 4.901, 6.118], [8.518, 7.356, 0.664], [2.677, 4.005, 3.187], [9.868, 3.242, 3.877], [10.048, 8.955, 6.699], [7.12, 6.368, 3.279]]}}, "structure_relaxed_by_dft": {"cubic_cell_side_angstrom": 10.08, "positions_angstrom": {"Al": [[9.57, 1.424, 8.62], [5.724, 8.467, 0.59], [2.738, 7.684, 0.931], [6.499, 1.306, 0.026], [4.02, 3.417, 0.249], [0.962, 1.378, 5.822], [6.862, 4.385, 9.177], [1.812, 6.727, 7.922], [9.052, 0.233, 3.984]], "La": [[3.874, 7.77, 4.324], [0.66, 4.619, 0.211], [1.99, 0.53, 2.446], [6.632, 9.284, 7.383], [9.949, 6.592, 4.237], [5.598, 1.915, 4.081]], "N": [[4.501, 7.191, 1.217], [1.612, 2.942, 6.634], [0.969, 4.173, 2.963], [8.157, 0.745, 9.646], [7.256, 0.223, 4.237], [0.342, 5.586, 7.513], [1.61, 8.408, 7.127], [6.243, 5.074, 2.448], [3.481, 4.512, 1.716], [5.349, 9.906, 9.488], [6.106, 2.714, 8.784], [3.09, 0.879, 8.06], [9.897, 0.546, 7.047], [7.483, 5.421, 7.701], [7.782, 5.834, 4.794], [6.074, 7.655, 3.708], [8.824, 7.924, 7.275], [8.493, 6.804, 2.309], [0.156, 1.664, 4.22]], "O": [[1.966, 6.628, 9.741], [2.39, 0.332, 5.507], [9.886, 8.944, 4.96], [3.011, 5.822, 6.991], [4.188, 3.337, 6.814], [6.655, 3.498, 6.044], [8.01, 4.146, 0.467], [3.759, 1.687, 0.579], [9.522, 8.59, 0.418], [8.406, 3.419, 3.055], [2.109, 8.043, 2.607], [9.704, 4.038, 5.394], [2.753, 3.499, 9.059], [0.512, 1.059, 0.076], [7.063, 7.557, 10.003], [9.636, 3.19, 8.25], [4.699, 9.877, 3.517], [3.161, 2.415, 3.414], [4.267, 8.801, 6.583], [6.589, 9.495, 1.726], [2.834, 9.376, 0.342], [5.27, 4.777, 10.051], [5.711, 1.191, 6.466], [9.172, 6.293, 9.645], [6.395, 2.413, 1.581], [9.519, 0.182, 2.259], [3.26, 4.824, 4.531], [5.31, 5.606, 5.902]], "Si": [[4.868, 5.559, 1.421], [9.323, 0.115, 0.645], [7.297, 3.773, 1.884], [3.752, 0.393, 9.621], [8.91, 6.386, 7.957], [0.27, 3.962, 6.943], [6.297, 9.276, 3.306], [2.806, 2.555, 7.724], [2.868, 9.606, 6.858], [6.931, 5.175, 6.079], [5.813, 2.611, 7.166], [3.866, 4.882, 6.069], [8.491, 7.357, 0.684], [2.679, 3.952, 3.151], [9.872, 3.268, 3.876], [10.055, 8.965, 6.702], [7.105, 6.368, 3.308]]}}, "run_times": ["a learned potential's quench at 7 K/ps in LAMMPS, 4 melts to a run, 4 runs (400 atoms): 4,676 to 4,713 s each on 4 vCPUs (AMD EPYC).", "a learned potential's quench of 6 small cells in LAMMPS (79 atoms): 247 s on 4 vCPUs (AMD EPYC).", "r²SCAN relaxation, 6 runs (79 atoms): 23 to 71 s each on 16 vCPUs (AMD EPYC, Intel Xeon).", "r²SCAN single point, 6 runs (79 atoms): 6 to 14 s each on 16 vCPUs (AMD EPYC).", "HSE06 single point, 6 runs (79 atoms): 12 to 36 s each on 16 vCPUs (AMD EPYC, Intel Xeon)."]}